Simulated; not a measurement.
{"material": "Pnma SrCO₃(001) on F-43m BeTe(110)", "family": "junctions of semiconductors and insulators", "design": {"substrate": "BeTe", "film": "SrCO3", "fit": 1}, "method": "One abrupt interface between two stoichiometric slabs in vacuum, at 0 K, with the film strained to the substrate. Indices are on the axes of each space group's standard setting. Each crystal was relaxed beforehand in r²SCAN+rVV10 in VASP. The learned potential PET-MAD ranked its faces and endings, and with D3 chose the arrangement, and but for magnetic metals and some other magnets set the film's thinning and inner displacements and each slab's far face, which DFT holds as they are. r²SCAN+rVV10 in our DFT code (PAW, 480 eV, dipole correction) relaxed up to 6 Å on each side of the interface, and the same atoms of each slab alone, for up to three pairs of endings. The values are those of the pair with the highest work of separation less the cost of its two cuts, which is the potential's less what the bare slabs gain in DFT. Band edges are those of the unstrained bulk crystals in HSE06, plus any spin–orbit shift from r²SCAN in VASP, lined up by the atoms' potentials in each slab's middle, and followed to the interface along any field there.", "check_against_measurements": {"summary": "The valence offsets were compared with published measurements on 103 pairs, whatever face was measured, and the conduction offsets on 40, many of them derived from measured gaps. They were 0.91 and 0.93 eV off (root mean square). Half of the valence offsets were within 0.38 eV, but 19 missed by over 1 eV, and the worst by 3.9 eV. Sorted afterwards, those with a face that is said to be made neutral by a partly filled plane, or with a warning of a field, did no better than predicting no change, and those with a gap of over 6 eV were about 1.2 eV off. The work and the dipole are unchecked. About a fifth of the library was added after this comparison: most of its magnets, ordered alloys and semimetals, every crystal of over 24 atoms, and those with Pr, Nd or a noble gas.", "properties": {"valence offset": {"bar": "missed, with a mean error in a change of 0.92 eV, against a bar of 0.35 and 1.76 for predicting no change", "least_change_taken_as_resolved": "0.95 eV"}, "conduction offset": {"bar": "missed, with a mean error in a change of 0.70 eV, against a bar of 0.35 and 1.42 for predicting no change", "least_change_taken_as_resolved": "0.95 eV"}}}, "known_limit": "Our DFT code often warns that a k-mesh, which is shifted off Γ, lacks the crystal's symmetry. For 107 bulk crystals with that warning, the HSE06 gaps were within 0.1 eV of VASP's. Its effect on the slabs is untested.", "warnings": ["Nothing tests how far the two crystals would react in time, or whether this interface could be grown. Other faces, endings or oxygen contents can give very different values."], "substrate": {"formula": "BeTe", "space_group": "F-43m", "lattice_lengths_A": [5.645, 5.645, 5.645], "face": "(110)", "cells_in_the_ending": 1, "outer_planes_before_relaxing": "BeTe, BeTe at 2.0 Å", "on_the_relaxed_bare_face": "each element's outermost atom lies at a depth of 0.0 Å for Te and 0.6 Å for Be", "hse06_gap_eV": 2.38, "r2scan_rvv10_gap_without_spin_orbit_coupling_eV": 2.3, "spin_orbit_coupling_included": true, "bare_ionisation_energy_eV": 5.41, "bare_electron_affinity_eV": 3.03}, "film": {"formula": "SrCO3", "space_group": "Pnma", "lattice_lengths_A": [5.914, 5.107, 8.407], "face": "(001)", "cells_in_the_ending": 1, "outer_planes_before_relaxing": "SrO, O₂ at 0.8 Å, C₂ at 1.4 Å, O₂ at 2.0 Å", "on_the_relaxed_bare_face": "each element's outermost atom lies at a depth of 0.0 Å for O, 0.3 Å for Sr and 1.3 Å for C", "note": "The lattice lengths are the unstrained crystal's, and the bare levels the strained film's.", "hse06_gap_eV": 6.4, "r2scan_rvv10_gap_without_spin_orbit_coupling_eV": 5.05, "spin_orbit_coupling_included": true, "bare_ionisation_energy_eV": 5.81, "bare_electron_affinity_eV": -0.59}, "fit": "3 cells of SrCO₃(001) on 4 of BeTe(110), with [100] along [001], in 90.1 Å² and 230 atoms; the film is strained by +4.2% and −4.5% in the plane and −0.2% along its normal", "values": {"valence_offset_eV": -2.66, "conduction_offset_eV": 1.36, "work_of_separation_J_per_m2": 0.69, "shortest_distance_across_A": 1.57, "interface_dipole_eV": -2.26, "alignment": "straddling (type I), with the lower conduction edge in BeTe and the higher valence edge in BeTe"}, "standard_errors": {}, "definitions": {"valence_offset_eV": "The film's valence edge less the substrate's.", "conduction_offset_eV": "The film's conduction edge less the substrate's.", "work_of_separation_J_per_m2": "The energy to part the interface into two relaxed slabs, with the film still strained.", "shortest_distance_across_A": "The shortest distance between an atom of the substrate and one of the film.", "interface_dipole_eV": "How far joining raises the film's levels against the substrate's, from where a common vacuum level puts them."}, "search": ["the learned potential PET-MAD, with D3's dispersion, relaxed 32 placings, and has a work of separation of 0.78 J/m² for this one", "BeTe ends, before relaxing and in one cell of its face, in BeTe, BeTe at 2.0 Å", "SrCO₃ ends, before relaxing and in one cell of its face, in SrO, O₂ at 0.8 Å, C₂ at 1.4 Å, O₂ at 2.0 Å"], "other_endings": [], "bonding": "shortest distance across 1.57 Å (O–Be, the film's atom first); contacts within 1.17 times their covalent radii and 0.7 Å of both atoms' shortest: O–Be 2.2 per nm² at 1.57 Å, Sr–Te 3.3 per nm² at 3.23–3.40 Å", "structure": {"cell_A": [[0.0, 5.645, 0.0], [-15.966, 0.0, 0.0], [0.0, 0.0, 53.76]], "symbols": "Be Te Be Te Be Te Be Te Be Te Be Te Be Te Be Te Be Te Be Te Be Te Be Te Be Te Be Te Be Te Be Te Be Te Be Te Be Te Be Te Be Te Be Te Be Te Be Te Be Te Be Te Be Te Be Te Be Te Be Te Be Te Be Te Be Te Be Te Be Te Be Te Be Te Be Te Be Te Be Te Sr O O O C C O O O Sr Sr O O O C C O O O Sr Sr O O O C C O O O Sr Sr O O O C C O O O Sr Sr O O O C C O O O Sr Sr O O O C C O O O Sr Sr O O O C C O O O Sr Sr O O O C C O O O Sr Sr O O O C C O O O Sr Sr O O O C C O O O Sr Sr O O O C C O O O Sr Sr O O O C C O O O Sr Sr O O O C C O O O Sr Sr O O O C C O O O Sr Sr O O O C C O O O Sr", "substrate_atoms": 80, "positions_from_the_learned_potential_A": [[-9.97, 2.41, 7.66], [-11.97, 1.3, 7.02], [-11.97, 0.01, 9.1], [-9.98, 4.24, 9.19], [-9.98, 2.81, 11.18], [-11.97, 1.4, 11.15], [-11.97, 0.0, 13.15], [-9.98, 4.23, 13.15], [-9.98, 2.82, 15.14], [-11.97, 1.41, 15.14], [-11.97, 0.0, 17.14], [-9.98, 4.23, 17.14], [-9.98, 2.82, 19.13], [-11.97, 1.41, 19.13], [-12.0, 5.61, 21.08], [-9.98, 4.23, 21.07], [-9.98, 2.79, 23.02], [-11.99, 1.42, 23.04], [-11.93, 5.17, 24.45], [-9.99, 4.06, 25.05], [-5.98, 2.41, 7.66], [-7.98, 1.3, 7.02], [-7.98, 0.01, 9.1], [-5.98, 4.24, 9.19], [-5.99, 2.81, 11.18], [-7.98, 1.4, 11.15], [-7.98, 0.0, 13.15], [-5.99, 4.23, 13.15], [-5.99, 2.82, 15.14], [-7.98, 1.41, 15.14], [-7.98, 0.0, 17.14], [-5.99, 4.23, 17.14], [-5.99, 2.82, 19.13], [-7.98, 1.41, 19.13], [-7.96, 5.61, 21.08], [-5.96, 4.23, 21.11], [-5.94, 2.83, 23.11], [-7.98, 1.41, 23.04], [-8.04, 5.17, 24.45], [-6.08, 4.13, 25.15], [-1.99, 2.41, 7.66], [-3.99, 1.3, 7.02], [-3.99, 0.01, 9.1], [-1.99, 4.24, 9.19], [-1.99, 2.81, 11.18], [-3.99, 1.4, 11.15], [-3.99, 0.0, 13.15], [-2.0, 4.23, 13.15], [-2.0, 2.82, 15.14], [-3.99, 1.41, 15.14], [-3.99, 0.0, 17.14], [-2.0, 4.23, 17.14], [-2.0, 2.82, 19.13], [-3.99, 1.41, 19.13], [-3.97, 0.03, 21.2], [-2.0, 4.23, 21.14], [-2.0, 2.87, 23.19], [-4.0, 1.4, 23.25], [-4.11, 5.59, 25.39], [-2.0, 4.31, 25.12], [-13.97, 2.41, 7.66], [-15.96, 1.3, 7.02], [-15.96, 0.01, 9.1], [-13.97, 4.24, 9.19], [-13.97, 2.81, 11.18], [-15.96, 1.4, 11.15], [0.0, 0.0, 13.15], [-13.97, 4.23, 13.15], [-13.97, 2.82, 15.14], [-15.97, 1.41, 15.14], [-15.97, 0.0, 17.14], [-13.97, 4.23, 17.14], [-13.97, 2.82, 19.13], [0.0, 1.41, 19.13], [-0.02, 0.03, 21.2], [-14.0, 4.23, 21.11], [-14.03, 2.83, 23.11], [-15.97, 1.4, 23.25], [-15.86, 5.59, 25.39], [-13.89, 4.14, 25.16], [-7.33, 4.67, 46.46], [-9.99, 3.83, 46.74], [-11.12, 0.83, 45.87], [-8.86, 0.83, 45.86], [-9.99, 3.68, 45.48], [-9.99, 0.85, 45.24], [-11.1, 3.65, 44.8], [-8.88, 3.64, 44.81], [-9.99, 0.91, 43.95], [-7.33, 1.78, 43.92], [-9.99, 4.47, 42.53], [-7.34, 5.33, 42.52], [-6.22, 2.58, 41.7], [-8.43, 2.59, 41.71], [-7.33, 5.4, 41.24], [-7.33, 2.58, 41.05], [-6.22, 5.41, 40.58], [-8.44, 5.41, 40.57], [-7.33, 2.53, 39.76], [-9.99, 1.64, 39.76], [-7.33, 4.59, 38.33], [-10.0, 3.7, 38.33], [-11.09, 0.82, 37.52], [-8.89, 0.81, 37.51], [-9.99, 3.63, 37.05], [-9.99, 0.81, 36.84], [-11.09, 3.64, 36.38], [-8.88, 3.63, 36.38], [-9.99, 0.88, 35.56], [-7.32, 1.77, 35.57], [-9.99, 4.46, 34.13], [-7.32, 5.35, 34.13], [-6.22, 2.58, 33.32], [-8.43, 2.59, 33.32], [-7.33, 5.4, 32.85], [-7.33, 2.58, 32.66], [-6.22, 5.41, 32.19], [-8.44, 5.41, 32.18], [-7.32, 2.48, 31.38], [-9.99, 1.63, 31.39], [-7.34, 4.56, 29.97], [-9.99, 3.77, 30.07], [-11.11, 0.82, 29.12], [-8.87, 0.82, 29.11], [-9.99, 3.68, 28.78], [-9.99, 0.85, 28.46], [-11.12, 3.65, 28.16], [-8.87, 3.64, 28.16], [-9.99, 1.0, 27.19], [-7.53, 1.87, 27.21], [-12.65, 4.67, 46.46], [-15.32, 3.83, 46.74], [-0.48, 0.83, 45.87], [-14.19, 0.83, 45.86], [-15.31, 3.68, 45.48], [-15.31, 0.85, 45.24], [-0.46, 3.65, 44.8], [-14.2, 3.64, 44.81], [-15.32, 0.91, 43.95], [-12.65, 1.78, 43.92], [-15.31, 4.47, 42.53], [-12.66, 5.33, 42.52], [-11.54, 2.58, 41.7], [-13.76, 2.59, 41.71], [-12.65, 5.4, 41.24], [-12.65, 2.58, 41.05], [-11.55, 5.41, 40.58], [-13.76, 5.41, 40.57], [-12.66, 2.53, 39.76], [-15.31, 1.64, 39.76], [-12.65, 4.59, 38.33], [-15.32, 3.7, 38.33], [-0.45, 0.82, 37.52], [-14.21, 0.81, 37.51], [-15.31, 3.63, 37.05], [-15.32, 0.81, 36.84], [-0.44, 3.64, 36.38], [-14.21, 3.63, 36.38], [-15.31, 0.88, 35.56], [-12.65, 1.77, 35.57], [-15.31, 4.46, 34.13], [-12.65, 5.35, 34.13], [-11.54, 2.58, 33.32], [-13.76, 2.59, 33.32], [-12.65, 5.4, 32.85], [-12.65, 2.58, 32.66], [-11.55, 5.41, 32.19], [-13.76, 5.41, 32.18], [-12.66, 2.48, 31.38], [-15.31, 1.63, 31.42], [-12.64, 4.56, 29.98], [-15.37, 3.83, 30.2], [-0.29, 0.74, 28.91], [-14.18, 0.26, 28.21], [-15.3, 3.46, 28.97], [-15.39, 0.54, 27.99], [-0.38, 3.53, 28.24], [-14.17, 3.03, 28.52], [-15.81, 0.71, 26.74], [-12.46, 1.87, 27.21], [-2.01, 4.67, 46.46], [-4.67, 3.83, 46.74], [-5.8, 0.83, 45.87], [-3.54, 0.83, 45.86], [-4.67, 3.68, 45.48], [-4.67, 0.85, 45.24], [-5.78, 3.65, 44.8], [-3.56, 3.64, 44.81], [-4.67, 0.91, 43.95], [-2.01, 1.78, 43.92], [-4.67, 4.47, 42.53], [-2.01, 5.33, 42.52], [-0.9, 2.58, 41.7], [-3.11, 2.59, 41.71], [-2.01, 5.4, 41.24], [-2.01, 2.58, 41.05], [-0.9, 5.41, 40.58], [-3.12, 5.41, 40.57], [-2.01, 2.53, 39.76], [-4.67, 1.64, 39.76], [-2.01, 4.59, 38.33], [-4.67, 3.7, 38.33], [-5.77, 0.82, 37.52], [-3.57, 0.81, 37.51], [-4.66, 3.63, 37.05], [-4.67, 0.81, 36.84], [-5.77, 3.64, 36.38], [-3.56, 3.63, 36.38], [-4.67, 0.88, 35.56], [-2.0, 1.77, 35.57], [-4.67, 4.46, 34.13], [-2.0, 5.35, 34.13], [-0.9, 2.58, 33.32], [-3.11, 2.59, 33.32], [-2.01, 5.4, 32.85], [-2.01, 2.58, 32.66], [-0.9, 5.41, 32.19], [-3.12, 5.41, 32.18], [-2.01, 2.48, 31.38], [-4.67, 1.63, 31.42], [-2.01, 4.62, 29.98], [-4.61, 3.83, 30.2], [-5.8, 0.26, 28.21], [-3.73, 0.74, 28.91], [-4.69, 3.46, 28.96], [-4.6, 0.54, 27.99], [-5.81, 3.03, 28.52], [-3.63, 3.53, 28.24], [-4.17, 0.71, 26.74], [-2.01, 1.96, 27.35]], "relaxed_positions_A": [[-9.97, 2.41, 7.66], [-11.97, 1.3, 7.02], [-11.97, 0.01, 9.1], [-9.98, 4.24, 9.19], [-9.98, 2.81, 11.18], [-11.97, 1.4, 11.15], [-11.97, 0.0, 13.15], [-9.98, 4.23, 13.15], [-9.98, 2.82, 15.14], [-11.97, 1.41, 15.14], [-11.97, 0.0, 17.14], [-9.98, 4.23, 17.14], [-9.98, 2.82, 19.13], [-11.97, 1.41, 19.13], [-12.0, 5.61, 21.07], [-9.98, 4.23, 21.08], [-9.98, 2.78, 23.02], [-11.99, 1.42, 23.05], [-11.93, 5.17, 24.43], [-9.98, 4.06, 25.07], [-5.98, 2.41, 7.66], [-7.98, 1.3, 7.02], [-7.98, 0.01, 9.1], [-5.98, 4.24, 9.19], [-5.99, 2.81, 11.18], [-7.98, 1.4, 11.15], [-7.98, 0.0, 13.15], [-5.99, 4.23, 13.15], [-5.99, 2.82, 15.14], [-7.98, 1.41, 15.14], [-7.98, 0.0, 17.14], [-5.99, 4.23, 17.14], [-5.99, 2.82, 19.13], [-7.98, 1.41, 19.13], [-7.96, 5.61, 21.07], [-5.96, 4.24, 21.12], [-5.94, 2.84, 23.11], [-7.97, 1.42, 23.05], [-8.03, 5.17, 24.43], [-6.08, 4.13, 25.18], [-1.99, 2.41, 7.66], [-3.99, 1.3, 7.02], [-3.99, 0.01, 9.1], [-1.99, 4.24, 9.19], [-1.99, 2.81, 11.18], [-3.99, 1.4, 11.15], [-3.99, 0.0, 13.15], [-2.0, 4.23, 13.15], [-2.0, 2.82, 15.14], [-3.99, 1.41, 15.14], [-3.99, 0.0, 17.14], [-2.0, 4.23, 17.14], [-2.0, 2.82, 19.13], [-3.99, 1.41, 19.13], [-3.97, 0.04, 21.19], [-2.0, 4.23, 21.15], [-2.0, 2.9, 23.2], [-4.0, 1.42, 23.26], [-4.14, 5.62, 25.4], [-2.0, 4.35, 25.16], [-13.97, 2.41, 7.66], [-15.96, 1.3, 7.02], [-15.96, 0.01, 9.1], [-13.97, 4.24, 9.19], [-13.97, 2.81, 11.18], [-15.96, 1.4, 11.15], [0.0, 0.0, 13.15], [-13.97, 4.23, 13.15], [-13.97, 2.82, 15.14], [-15.97, 1.41, 15.14], [-15.97, 0.0, 17.14], [-13.97, 4.23, 17.14], [-13.97, 2.82, 19.13], [0.0, 1.41, 19.13], [-0.02, 0.04, 21.2], [-14.0, 4.24, 21.12], [-14.02, 2.84, 23.11], [-15.97, 1.42, 23.26], [-15.83, 5.62, 25.4], [-13.89, 4.14, 25.19], [-7.33, 4.65, 46.46], [-9.99, 3.81, 46.74], [-11.12, 0.81, 45.87], [-8.86, 0.81, 45.86], [-9.99, 3.66, 45.48], [-9.99, 0.83, 45.24], [-11.1, 3.63, 44.8], [-8.88, 3.62, 44.81], [-9.99, 0.89, 43.95], [-7.33, 1.76, 43.92], [-9.99, 4.45, 42.53], [-7.34, 5.31, 42.52], [-6.22, 2.56, 41.7], [-8.43, 2.57, 41.71], [-7.33, 5.38, 41.24], [-7.33, 2.56, 41.04], [-6.22, 5.39, 40.58], [-8.44, 5.39, 40.57], [-7.33, 2.51, 39.76], [-9.99, 1.62, 39.76], [-7.33, 4.57, 38.32], [-10.0, 3.68, 38.33], [-11.09, 0.8, 37.52], [-8.89, 0.79, 37.51], [-9.98, 3.61, 37.05], [-9.99, 0.79, 36.84], [-11.09, 3.62, 36.38], [-8.88, 3.61, 36.37], [-9.99, 0.86, 35.56], [-7.32, 1.75, 35.57], [-9.99, 4.44, 34.13], [-7.32, 5.33, 34.13], [-6.22, 2.56, 33.31], [-8.43, 2.57, 33.32], [-7.33, 5.38, 32.85], [-7.33, 2.56, 32.66], [-6.22, 5.39, 32.19], [-8.44, 5.39, 32.18], [-7.32, 2.46, 31.38], [-9.99, 1.61, 31.37], [-7.33, 4.54, 29.97], [-9.99, 3.76, 30.09], [-11.11, 0.79, 29.15], [-8.87, 0.79, 29.14], [-9.99, 3.65, 28.8], [-9.99, 0.82, 28.48], [-11.11, 3.6, 28.18], [-8.86, 3.6, 28.19], [-9.99, 0.96, 27.22], [-7.52, 1.83, 27.22], [-12.65, 4.65, 46.46], [-15.32, 3.81, 46.74], [-0.48, 0.81, 45.87], [-14.18, 0.81, 45.86], [-15.31, 3.66, 45.48], [-15.31, 0.83, 45.24], [-0.46, 3.63, 44.8], [-14.2, 3.62, 44.81], [-15.32, 0.89, 43.95], [-12.65, 1.76, 43.92], [-15.31, 4.45, 42.53], [-12.66, 5.31, 42.52], [-11.54, 2.56, 41.7], [-13.76, 2.57, 41.71], [-12.65, 5.38, 41.24], [-12.65, 2.56, 41.04], [-11.55, 5.39, 40.58], [-13.76, 5.39, 40.57], [-12.66, 2.51, 39.76], [-15.31, 1.62, 39.76], [-12.65, 4.57, 38.32], [-15.32, 3.68, 38.33], [-0.45, 0.8, 37.52], [-14.21, 0.79, 37.51], [-15.31, 3.61, 37.05], [-15.32, 0.79, 36.84], [-0.44, 3.62, 36.38], [-14.21, 3.61, 36.37], [-15.31, 0.86, 35.56], [-12.65, 1.75, 35.57], [-15.31, 4.44, 34.13], [-12.65, 5.33, 34.13], [-11.54, 2.56, 33.31], [-13.76, 2.57, 33.32], [-12.65, 5.38, 32.85], [-12.65, 2.56, 32.66], [-11.55, 5.39, 32.19], [-13.76, 5.39, 32.18], [-12.66, 2.46, 31.38], [-15.31, 1.61, 31.37], [-12.65, 4.54, 29.97], [-15.38, 3.83, 30.22], [-0.31, 0.76, 28.93], [-14.19, 0.26, 28.28], [-15.3, 3.45, 28.97], [-15.38, 0.56, 28.03], [-0.37, 3.54, 28.24], [-14.17, 3.01, 28.54], [-15.77, 0.75, 26.77], [-12.46, 1.83, 27.22], [-2.01, 4.65, 46.46], [-4.67, 3.81, 46.74], [-5.8, 0.81, 45.87], [-3.54, 0.81, 45.86], [-4.67, 3.66, 45.48], [-4.67, 0.83, 45.24], [-5.78, 3.63, 44.8], [-3.56, 3.62, 44.81], [-4.67, 0.89, 43.95], [-2.01, 1.76, 43.92], [-4.67, 4.45, 42.53], [-2.01, 5.31, 42.52], [-0.9, 2.56, 41.7], [-3.11, 2.57, 41.71], [-2.01, 5.38, 41.24], [-2.01, 2.56, 41.04], [-0.9, 5.39, 40.58], [-3.11, 5.39, 40.57], [-2.01, 2.51, 39.76], [-4.67, 1.62, 39.76], [-2.01, 4.57, 38.32], [-4.67, 3.68, 38.33], [-5.77, 0.8, 37.52], [-3.56, 0.79, 37.51], [-4.66, 3.61, 37.05], [-4.67, 0.79, 36.84], [-5.77, 3.62, 36.38], [-3.56, 3.61, 36.37], [-4.67, 0.86, 35.56], [-2.0, 1.75, 35.57], [-4.67, 4.44, 34.13], [-2.0, 5.33, 34.13], [-0.9, 2.56, 33.31], [-3.11, 2.57, 33.32], [-2.01, 5.38, 32.85], [-2.01, 2.56, 32.66], [-0.9, 5.39, 32.19], [-3.11, 5.39, 32.18], [-2.01, 2.46, 31.37], [-4.67, 1.61, 31.37], [-2.01, 4.62, 29.96], [-4.61, 3.83, 30.22], [-5.79, 0.26, 28.28], [-3.71, 0.76, 28.93], [-4.68, 3.45, 28.97], [-4.59, 0.55, 28.02], [-5.8, 3.01, 28.54], [-3.64, 3.54, 28.24], [-4.2, 0.75, 26.77], [-2.0, 1.95, 27.32]], "largest_force_eV_per_A": 0.044}, "run_times": ["structure search with the learned potential PET-MAD and D3 (230 atoms): 807 s on 16 vCPUs (AMD EPYC).", "r²SCAN+rVV10 potentials and edges of a bulk crystal in our DFT code, 2 runs (2 to 20 atoms): 4 to 7 s each on 16 vCPUs (AMD EPYC).", "HSE06 band edges of a bulk crystal in our DFT code, 2 runs (2 to 20 atoms): 6 to 9 s each on 16 vCPUs (AMD EPYC, Intel Xeon).", "r²SCAN+rVV10 relaxation of a slab in our DFT code, 3 runs (80 to 230 atoms): 73 to 1,352 s each on 16 vCPUs (AMD EPYC).", "r²SCAN+rVV10 single point of a slab in our DFT code, 3 runs (80 to 230 atoms): 48 to 438 s each on 16 vCPUs (AMD EPYC, Intel Xeon)."]}